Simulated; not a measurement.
{"material": "Pnma Ir₂Si(001) on P2₁2₁2₁ GeF₂(100)", "family": "metals on semiconductors and insulators", "design": {"substrate": "GeF2", "film": "Ir2Si", "fit": 1}, "method": "One abrupt interface between two stoichiometric slabs in vacuum, at 0 K, with the film strained to the substrate. Indices are on the axes of each space group's standard setting. Each crystal was relaxed beforehand in r²SCAN+rVV10 in VASP. The learned potential PET-MAD ranked its faces and endings, and with D3 chose the arrangement, and but for magnetic metals and some other magnets set the film's thinning and inner displacements and each slab's far face, which DFT holds as they are. r²SCAN+rVV10 in our DFT code (PAW, 480 eV, dipole correction) relaxed up to 6 Å on each side of the interface, and the same atoms of each slab alone, for up to three pairs of endings. The values are those of the pair with the highest work of separation less the cost of its two cuts, which is the potential's less what the bare slabs gain in DFT. Band edges are those of the unstrained bulk crystals in HSE06, plus any spin–orbit shift from r²SCAN in VASP, lined up by the atoms' potentials in each slab's middle, and followed to the interface along any field there.", "check_against_measurements": {"summary": "The barriers were compared with published measurements on 249 pairs, whatever face was measured and with a pair's two barriers related by its measured gap, and were 0.45 eV off for electrons and 0.53 for holes (root mean square), with the largest misses on wide gaps. Their differences between two substrates under one metal beat predicting none, though for electrons only narrowly without the gaps of over 5 eV, but those between two metals on one substrate didn't: they were 0.44 eV off against 0.38, though 70% of those measured at 0.2 eV or more had the right sign. The works were compared with those of 62 pairs, mostly from liquid drops on ceramics or glass and then raised by 28% (the median by which the solid metals' calculated surface energies exceed their liquids' measured surface tensions), and were 0.76 J/m² too high on average, most of all on nitrides, SiC and diamond, and their differences were worse than predicting none (1.04 against 0.54 J/m²). The dipole is unchecked. Where two metals' barriers were calculated to differ by 0.65 eV or more, the measured difference was typically a third of that, so a ranking of metals is the calculation's, and may not hold in real contacts. The 25 electron barriers that were calculated at 0.6 eV or less, with 1.5 eV or more for holes, were 0.5 eV too low on average. About a fifth of the library was added after this comparison: most of its magnets, ordered alloys and semimetals, every crystal of over 24 atoms, and those with Pr, Nd or a noble gas. Eleven electron barriers with those metals, seven of them Cr's, were then 0.77 eV off, or 0.43 without Cr on BN, which was 2.2 eV too low. Three more were stopped unfinished.", "properties": {"electron barrier": {"bar": "missed, with an error in a change of substrate of 0.63 eV, against a bar of 0.40 and 1.31 for predicting no change", "least_change_taken_as_resolved": "0.65 eV"}, "hole barrier": {"bar": "missed, with an error in a change of substrate of 0.80 eV, against a bar of 0.40 and 1.71 for predicting no change", "least_change_taken_as_resolved": "0.8 eV"}}, "failed": {"a barrier's change between two metals on one substrate": "an error of 0.44 eV, against a bar of 0.40 and 0.38 for predicting no change", "work of separation": "an error in a change of 1.04 J/m², against a bar of 0.45 and 0.54 for predicting no change"}}, "known_limit": "Against measurements of liquid metals on crystals with a gap, this method's works of separation did worse than predicting no change. They are those of ideal, clean faces, and can be many times the measured ones, above all on diamond, SiC and nitrides.", "warnings": ["Nothing tests how far the two crystals would react in time, or whether this interface could be grown. Other faces, endings or oxygen contents can give very different values."], "caution": "Some of these results are doubtful; see the notes after them.", "substrate": {"formula": "GeF2", "space_group": "P2_12_12_1", "lattice_lengths_A": [4.41, 5.09, 7.952], "face": "(100)", "cells_in_the_ending": 1, "outer_planes_before_relaxing": "Ge, F₂ at 0.9 Å, F₂ at 1.4 Å, Ge₂ at 2.2 Å", "on_the_relaxed_bare_face": "each element's outermost atom lies at a depth of 0.0 Å for Ge and 0.6 Å for F", "hse06_gap_eV": 5.14, "r2scan_rvv10_gap_without_spin_orbit_coupling_eV": 4.42, "spin_orbit_coupling_included": true, "bare_ionisation_energy_eV": 7.0, "bare_electron_affinity_eV": 1.85}, "film": {"formula": "Ir2Si", "space_group": "Pnma", "lattice_lengths_A": [5.265, 3.976, 7.646], "face": "(001)", "cells_in_the_ending": 1, "outer_planes_before_relaxing": "IrSi, Ir at 1.0 Å, Ir at 1.7 Å, IrSi at 2.6 Å", "on_the_relaxed_bare_face": "each element's outermost atom lies at a depth of 0.0 Å for Ir and 0.1 Å for Si", "note": "The lattice lengths are the unstrained crystal's, and the bare levels the strained film's.", "bare_work_function_eV": 5.11}, "fit": "2 cells of Ir₂Si(001) on 1 of GeF₂(100), with [100] along [010], in 40.5 Å² and 102 atoms; the film is strained by +0.0% and −3.3% in the plane and +2.7% along its normal", "values": {"electron_barrier_eV": 3.16, "hole_barrier_eV": 1.98, "work_of_separation_J_per_m2": 1.34, "shortest_distance_across_A": 1.67, "interface_dipole_eV": 0.09}, "standard_errors": {}, "definitions": {"electron_barrier_eV": "The substrate's conduction edge less the Fermi level.", "hole_barrier_eV": "The Fermi level less the substrate's valence edge.", "work_of_separation_J_per_m2": "The energy to part the interface into two relaxed slabs, with the film still strained.", "shortest_distance_across_A": "The shortest distance between an atom of the substrate and one of the film.", "interface_dipole_eV": "How far joining raises the film's levels against the substrate's, from where a common vacuum level puts them."}, "search": ["the learned potential PET-MAD, with D3's dispersion, relaxed 32 placings, and has a work of separation of 1.37 J/m² for this one", "GeF₂ ends, before relaxing and in one cell of its face, in Ge, F₂ at 0.9 Å, F₂ at 1.4 Å, Ge₂ at 2.2 Å", "Ir₂Si ends, before relaxing and in one cell of its face, in IrSi, Ir at 1.0 Å, Ir at 1.7 Å, IrSi at 2.6 Å"], "other_endings": [], "bonding": "shortest distance across 1.67 Å (Si–F, the film's atom first); contacts within 1.17 times their covalent radii and 0.7 Å of both atoms' shortest: Si–F 2.5 per nm² at 1.67 Å, Ir–F 2.5 per nm² at 2.31 Å, Ir–Ge 7.4 per nm² at 2.40–2.52 Å", "structure": {"cell_A": [[5.09, 0.0, 0.0], [0.0, 7.952, 0.0], [0.0, 0.0, 50.4]], "symbols": "Ge F F F F Ge Ge F F F F Ge Ge F F F F Ge Ge F F F F Ge Ge F F F F Ge Ge F F F F Ge Ge F F F F Ge Ge F F F F Ge Ge F F F F Ge Ir Si Ir Ir Si Ir Ir Si Ir Ir Si Ir Ir Si Ir Ir Si Ir Ir Si Ir Ir Si Ir Ir Si Ir Ir Si Ir Ir Si Ir Ir Si Ir Ir Si Ir Ir Si Ir Ir Si Ir Ir Si Ir", "substrate_atoms": 54, "positions_from_the_learned_potential_A": [[2.65, 5.12, 7.14], [1.27, 6.23, 7.77], [4.54, 0.21, 8.16], [2.06, 3.74, 8.15], [3.81, 5.65, 8.59], [0.03, 2.85, 9.35], [0.02, 6.98, 9.33], [1.28, 1.58, 10.04], [3.04, 7.57, 10.48], [0.54, 4.05, 10.64], [3.83, 2.12, 10.8], [2.56, 4.95, 11.78], [2.55, 0.97, 11.61], [1.35, 6.19, 12.49], [4.64, 0.23, 12.75], [2.07, 3.72, 13.09], [3.9, 5.69, 13.22], [0.04, 2.98, 13.99], [5.05, 6.95, 14.03], [1.2, 1.71, 14.8], [3.02, 7.7, 14.94], [0.47, 4.23, 15.29], [3.74, 2.27, 15.42], [2.51, 4.98, 16.19], [2.58, 1.0, 16.24], [1.35, 6.24, 17.01], [4.62, 0.25, 17.14], [2.07, 3.72, 17.5], [3.9, 5.69, 17.63], [0.04, 2.98, 18.4], [5.05, 6.95, 18.44], [1.2, 1.71, 19.21], [3.02, 7.7, 19.35], [0.47, 4.23, 19.7], [3.74, 2.27, 19.83], [2.51, 4.98, 20.6], [2.58, 1.0, 20.65], [1.35, 6.24, 21.42], [4.64, 0.24, 21.59], [2.05, 3.76, 21.87], [3.9, 5.7, 22.12], [5.04, 2.88, 23.15], [0.02, 6.93, 22.87], [1.36, 1.9, 23.82], [3.09, 7.74, 23.9], [0.3, 4.28, 24.36], [4.01, 2.06, 24.73], [2.0, 4.59, 25.67], [2.73, 0.8, 25.34], [1.52, 6.32, 25.64], [4.46, 7.8, 26.29], [0.93, 4.3, 27.18], [3.36, 5.48, 27.35], [0.41, 7.67, 27.82], [2.55, 3.64, 43.26], [0.17, 3.64, 43.12], [4.07, 5.63, 42.48], [1.47, 5.63, 41.73], [2.59, 3.65, 40.87], [4.98, 3.64, 40.65], [3.31, 5.63, 39.55], [0.6, 5.63, 39.34], [1.7, 3.65, 38.53], [4.23, 3.64, 37.78], [3.14, 5.64, 36.98], [0.78, 5.63, 36.8], [2.42, 3.65, 35.62], [0.06, 3.64, 35.44], [4.06, 5.64, 34.64], [1.5, 5.62, 33.88], [2.6, 3.65, 33.05], [4.96, 3.65, 32.87], [3.31, 5.68, 31.77], [0.6, 5.63, 31.51], [1.73, 3.65, 30.69], [4.23, 3.7, 30.01], [3.17, 5.57, 29.01], [0.79, 5.62, 29.06], [2.55, 7.62, 43.26], [0.17, 7.62, 43.12], [4.07, 1.65, 42.48], [1.47, 1.66, 41.73], [2.59, 7.62, 40.87], [4.98, 7.62, 40.65], [3.31, 1.66, 39.55], [0.6, 1.66, 39.34], [1.7, 7.62, 38.53], [4.23, 7.62, 37.78], [3.14, 1.66, 36.98], [0.78, 1.66, 36.8], [2.42, 7.62, 35.62], [0.06, 7.62, 35.44], [4.06, 1.66, 34.64], [1.51, 1.67, 33.89], [2.59, 7.63, 33.08], [4.99, 7.62, 32.91], [3.32, 1.62, 31.76], [0.63, 1.65, 31.57], [1.68, 7.61, 30.68], [4.16, 7.58, 29.92], [3.04, 1.73, 29.33], [0.66, 1.72, 29.12]], "relaxed_positions_A": [[2.65, 5.12, 7.14], [1.27, 6.23, 7.77], [4.54, 0.21, 8.16], [2.06, 3.74, 8.15], [3.81, 5.65, 8.59], [0.03, 2.85, 9.35], [0.02, 6.98, 9.33], [1.28, 1.58, 10.04], [3.04, 7.57, 10.48], [0.54, 4.05, 10.64], [3.83, 2.12, 10.8], [2.56, 4.95, 11.78], [2.55, 0.97, 11.61], [1.35, 6.19, 12.49], [4.64, 0.23, 12.75], [2.07, 3.72, 13.09], [3.9, 5.69, 13.22], [0.04, 2.98, 13.99], [5.05, 6.95, 14.03], [1.2, 1.71, 14.8], [3.02, 7.7, 14.94], [0.47, 4.23, 15.29], [3.74, 2.27, 15.42], [2.51, 4.98, 16.19], [2.58, 1.0, 16.24], [1.35, 6.24, 17.01], [4.62, 0.25, 17.14], [2.07, 3.72, 17.5], [3.9, 5.69, 17.63], [0.04, 2.98, 18.4], [5.05, 6.95, 18.44], [1.2, 1.71, 19.21], [3.02, 7.7, 19.35], [0.47, 4.23, 19.7], [3.74, 2.27, 19.83], [2.51, 4.98, 20.6], [2.58, 1.0, 20.65], [1.35, 6.24, 21.42], [4.62, 0.23, 21.54], [2.05, 3.77, 21.91], [3.91, 5.67, 22.1], [5.09, 2.9, 23.02], [-0.01, 6.94, 22.85], [1.4, 1.85, 23.74], [3.03, 7.74, 23.79], [0.33, 4.25, 24.28], [3.97, 2.07, 24.54], [2.03, 4.57, 25.58], [2.62, 0.89, 25.16], [1.52, 6.29, 25.56], [4.56, 7.86, 26.19], [0.96, 4.26, 27.08], [3.41, 5.48, 27.16], [0.46, 7.67, 27.68], [2.54, 3.66, 43.12], [0.17, 3.66, 42.98], [4.06, 5.65, 42.34], [1.47, 5.65, 41.59], [2.58, 3.66, 40.73], [4.97, 3.66, 40.51], [3.31, 5.65, 39.41], [0.6, 5.65, 39.2], [1.69, 3.66, 38.39], [4.23, 3.66, 37.65], [3.14, 5.66, 36.85], [0.77, 5.65, 36.67], [2.41, 3.67, 35.48], [0.05, 3.66, 35.3], [4.05, 5.66, 34.5], [1.5, 5.65, 33.75], [2.61, 3.67, 32.92], [4.98, 3.67, 32.76], [3.33, 5.69, 31.64], [0.59, 5.66, 31.34], [1.71, 3.67, 30.57], [4.21, 3.71, 29.87], [3.2, 5.59, 28.82], [0.81, 5.63, 28.93], [2.54, 7.64, 43.12], [0.17, 7.64, 42.98], [4.06, 1.67, 42.34], [1.47, 1.68, 41.59], [2.58, 7.64, 40.73], [4.97, 7.64, 40.51], [3.31, 1.68, 39.41], [0.6, 1.68, 39.2], [1.69, 7.64, 38.39], [4.23, 7.64, 37.65], [3.14, 1.68, 36.85], [0.77, 1.68, 36.67], [2.41, 7.64, 35.48], [0.05, 7.64, 35.3], [4.05, 1.68, 34.5], [1.5, 1.68, 33.76], [2.59, 7.65, 32.93], [4.98, 7.64, 32.78], [3.34, 1.65, 31.65], [0.61, 1.68, 31.39], [1.7, 7.64, 30.57], [4.17, 7.59, 29.77], [3.08, 1.74, 29.17], [0.72, 1.74, 28.95]], "largest_force_eV_per_A": 0.125}, "notes_on_the_results": {"warnings": ["The joined cell has rearranged, moving an atom of F in GeF₂ by 1.5 Å, and another search could end elsewhere.", "The crystals have begun to react or mix, and the values include that. These atoms have lost at least half of their shortest bonds to their own crystal, and are bonded to the other: 1 F of GeF₂ (from Ge to Si) and 1 Ge of GeF₂ (from F to Ir)."]}, "run_times": ["structure search with the learned potential PET-MAD and D3 (102 atoms): 316 s on 16 vCPUs (AMD EPYC).", "r²SCAN+rVV10 potentials and edges of a bulk crystal in our DFT code (12 atoms): 6 s on 16 vCPUs (AMD EPYC).", "HSE06 band edges of a bulk crystal in our DFT code (12 atoms): 11 s on 16 vCPUs (AMD EPYC).", "r²SCAN+rVV10 relaxation of a slab in our DFT code, 3 runs (48 to 102 atoms): 80 to 616 s each on 16 vCPUs (Intel Xeon).", "r²SCAN+rVV10 single point of a slab in our DFT code, 3 runs (48 to 102 atoms): 35 to 294 s each on 16 vCPUs (AMD EPYC, Intel Xeon)."]}